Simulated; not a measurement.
{"material": "Cmcm SnSe(010) on Imma Zn₂SnO₄(001) [spinel (100)]", "family": "junctions of semiconductors and insulators", "design": {"substrate": "Zn2SnO4", "film": "SnSe Cmcm", "fit": 1}, "method": "One abrupt interface between two stoichiometric slabs in vacuum, at 0 K, with the film strained to the substrate. Indices are on the axes of each space group's standard setting. Each crystal was relaxed beforehand in r²SCAN+rVV10 in VASP. The learned potential PET-MAD ranked its faces and endings, and with D3 chose the arrangement, and but for magnetic metals and some other magnets set the film's thinning and inner displacements and each slab's far face, which DFT holds as they are. r²SCAN+rVV10 in our DFT code (PAW, 480 eV, dipole correction) relaxed up to 6 Å on each side of the interface, and the same atoms of each slab alone, for up to three pairs of endings. The values are those of the pair with the highest work of separation less the cost of its two cuts, which is the potential's less what the bare slabs gain in DFT. Band edges are those of the unstrained bulk crystals in HSE06, plus any spin–orbit shift from r²SCAN in VASP, lined up by the atoms' potentials in each slab's middle, and followed to the interface along any field there.", "check_against_measurements": {"summary": "The valence offsets were compared with published measurements on 103 pairs, whatever face was measured, and the conduction offsets on 40, many of them derived from measured gaps. They were 0.91 and 0.93 eV off (root mean square). Half of the valence offsets were within 0.38 eV, but 19 missed by over 1 eV, and the worst by 3.9 eV. Sorted afterwards, those with a face that is said to be made neutral by a partly filled plane, or with a warning of a field, did no better than predicting no change, and those with a gap of over 6 eV were about 1.2 eV off. The work and the dipole are unchecked. About a fifth of the library was added after this comparison: most of its magnets, ordered alloys and semimetals, every crystal of over 24 atoms, and those with Pr, Nd or a noble gas.", "properties": {"valence offset": {"bar": "missed, with a mean error in a change of 0.92 eV, against a bar of 0.35 and 1.76 for predicting no change", "least_change_taken_as_resolved": "0.95 eV"}, "conduction offset": {"bar": "missed, with a mean error in a change of 0.70 eV, against a bar of 0.35 and 1.42 for predicting no change", "least_change_taken_as_resolved": "0.95 eV"}}}, "known_limit": "Our DFT code often warns that a k-mesh, which is shifted off Γ, lacks the crystal's symmetry. For 107 bulk crystals with that warning, the HSE06 gaps were within 0.1 eV of VASP's. Its effect on the slabs is untested.", "warnings": ["Zn₂SnO₄ is a small ordered cell, which stands for a crystal whose mixed atoms are usually disordered. Its gap and band edges may differ from a random one's by a few tenths of an eV.", "Nothing tests how far the two crystals would react in time, or whether this interface could be grown. Other faces, endings or oxygen contents can give very different values."], "caution": "Some of these results are doubtful; see the notes after them.", "substrate": {"formula": "Zn2SnO4", "space_group": "Imma", "lattice_lengths_A": [5.984, 6.236, 8.66], "face": "(001)", "cells_in_the_ending": 1, "outer_planes_before_relaxing": "Zn, Zn₂O₄ at 0.9 Å, Zn at 1.9 Å", "on_the_relaxed_bare_face": "each element's outermost atom lies at a depth of 0.0 Å for Zn, 0.0 Å for O and 2.4 Å for Sn", "hse06_gap_eV": 2.82, "r2scan_rvv10_gap_without_spin_orbit_coupling_eV": 1.53, "spin_orbit_coupling_included": true, "bare_ionisation_energy_eV": 6.91, "bare_electron_affinity_eV": 4.1}, "film": {"formula": "SnSe", "space_group": "Cmcm", "lattice_lengths_A": [4.255, 11.738, 4.228], "face": "(010)", "cells_in_the_ending": 1, "outer_planes_before_relaxing": "SnSe, SnSe at 2.8 Å", "on_the_relaxed_bare_face": "each element's outermost atom lies at a depth of 0.0 Å for Sn and 0.3 Å for Se", "note": "The lattice lengths are the unstrained crystal's, and the bare levels the strained film's.", "hse06_gap_eV": 0.49, "r2scan_rvv10_gap_without_spin_orbit_coupling_eV": 0.32, "spin_orbit_coupling_included": true, "bare_ionisation_energy_eV": 4.49, "bare_electron_affinity_eV": 4.0}, "fit": "2 cells of SnSe(010) on 1 of Zn₂SnO₄(001), with [10-1] along [100], in 37.3 Å² and 116 atoms; the film is strained by +4.0% and −0.3% in the plane and −0.6% along its normal", "values": {"valence_offset_eV": 2.62, "conduction_offset_eV": 0.3, "work_of_separation_J_per_m2": 1.09, "shortest_distance_across_A": 2.22, "interface_dipole_eV": 0.2, "alignment": "staggered (type II), with the lower conduction edge in Zn₂SnO₄ and the higher valence edge in SnSe"}, "standard_errors": {"valence_offset_eV": 0.2, "conduction_offset_eV": 0.2, "interface_dipole_eV": 0.2}, "definitions": {"valence_offset_eV": "The film's valence edge less the substrate's.", "conduction_offset_eV": "The film's conduction edge less the substrate's.", "work_of_separation_J_per_m2": "The energy to part the interface into two relaxed slabs, with the film still strained.", "shortest_distance_across_A": "The shortest distance between an atom of the substrate and one of the film.", "interface_dipole_eV": "How far joining raises the film's levels against the substrate's, from where a common vacuum level puts them.", "standard_errors": "Rough allowances for tied endings, a field in a slab, charge in r²SCAN's bands or a semimetal's gap on the k-mesh. They aren't statistical, and leave out the method's own error."}, "search": ["the learned potential PET-MAD, with D3's dispersion, relaxed 32 placings of 2 pairs of endings, and has a work of separation of 1.06 J/m² for this one", "Zn₂SnO₄ ends, before relaxing and in one cell of its face, in Zn, Zn₂O₄ at 0.9 Å, Zn at 1.9 Å", "SnSe ends, before relaxing and in one cell of its face, in SnSe, SnSe at 2.8 Å", "Zn₂SnO₄'s indices are on its ordered cell's axes, and its (001) is the (100) face of its parent spinel"], "other_endings": ["in the same DFT with Zn₂SnO₄ ending in Sn₂O₄, Zn at 1.2 Å, Zn₂O₄ at 2.2 Å, which ranks 0.15 J/m² behind: valence offset +2.22 eV, conduction offset −0.11 eV, dipole −0.06 eV and work of separation 0.94 J/m², with a bare ionisation energy of 6.77 eV for Zn₂SnO₄ and Sn–O nearest across (its joined cell's furthest atom, of Sn, moved 1.36 Å; less sure, for a rearranged joined cell and a slab that may have changed form)"], "bonding": "shortest distance across 2.22 Å (Sn–O, the film's atom first); contacts within 1.17 times their covalent radii and 0.7 Å of both atoms' shortest: Sn–O 5.4 per nm² at 2.22 Å, Se–Zn 5.4 per nm² at 2.42–2.67 Å, Sn–Zn 8.0 per nm² at 2.64–2.86 Å", "structure": {"cell_A": [[5.984, 0.0, 0.0], [0.0, 6.236, 0.0], [0.0, 0.0, 60.48]], "symbols": "O O Sn Sn O O Zn O O Zn Zn O O Zn O O Sn Sn O O Zn O O Zn Zn O O Zn O O Sn Sn O O Zn O O Zn Zn O O Zn O O Sn Sn O O Zn O O Zn Zn O O Zn O O Sn Sn O O Zn O O Zn Zn O O Zn O O Sn Sn O O Zn O O Zn Zn O O Zn Sn Se Se Sn Sn Se Se Sn Sn Se Se Sn Sn Se Se Sn Sn Se Se Sn Sn Se Se Sn Sn Se Se Sn Sn Se Se Sn", "substrate_atoms": 84, "positions_from_the_learned_potential_A": [[4.64, 4.68, 6.72], [1.34, 4.68, 6.72], [5.98, 6.23, 6.93], [5.98, 3.12, 6.93], [1.32, 1.56, 6.78], [4.66, 1.56, 6.78], [2.99, 4.67, 7.9], [5.98, 0.1, 8.94], [5.98, 3.01, 8.94], [1.52, 1.56, 8.93], [4.45, 1.56, 8.92], [2.99, 3.03, 9.05], [2.99, 0.08, 9.05], [5.98, 4.68, 9.96], [1.6, 1.56, 11.1], [4.38, 1.56, 11.1], [2.99, 3.12, 11.1], [2.99, 6.24, 11.1], [4.38, 4.68, 11.14], [1.6, 4.68, 11.14], [0.0, 1.56, 12.33], [2.99, 3.22, 13.14], [2.99, 6.13, 13.14], [4.49, 4.68, 13.27], [1.5, 4.68, 13.27], [0.0, 6.13, 13.4], [0.0, 3.22, 13.4], [2.99, 1.56, 14.21], [4.59, 4.68, 15.43], [1.4, 4.68, 15.43], [0.0, 0.0, 15.43], [0.0, 3.12, 15.43], [1.4, 1.56, 15.44], [4.59, 1.56, 15.44], [2.99, 4.68, 16.66], [0.0, 0.11, 17.47], [0.0, 3.01, 17.47], [1.5, 1.56, 17.6], [4.49, 1.56, 17.6], [2.99, 3.01, 17.73], [2.99, 0.11, 17.73], [0.0, 4.68, 18.54], [1.59, 1.56, 19.76], [4.39, 1.56, 19.76], [2.99, 3.12, 19.76], [2.99, 0.0, 19.76], [4.39, 4.68, 19.77], [1.59, 4.68, 19.77], [0.0, 1.56, 20.99], [2.99, 3.22, 21.8], [2.99, 6.13, 21.8], [4.49, 4.68, 21.93], [1.5, 4.68, 21.93], [0.0, 6.13, 22.06], [0.0, 3.22, 22.06], [2.99, 1.56, 22.87], [4.59, 4.68, 24.09], [1.4, 4.68, 24.09], [0.0, 0.0, 24.09], [0.0, 3.12, 24.09], [1.4, 1.56, 24.1], [4.59, 1.56, 24.1], [2.99, 4.68, 25.32], [5.98, 0.11, 26.14], [5.98, 3.01, 26.14], [1.51, 1.56, 26.23], [4.47, 1.56, 26.23], [2.99, 3.03, 26.39], [2.99, 0.09, 26.38], [5.97, 4.68, 27.17], [1.64, 1.56, 28.38], [4.36, 1.56, 28.4], [3.0, 3.14, 28.42], [3.0, 6.21, 28.41], [4.41, 4.68, 28.47], [1.57, 4.68, 28.45], [0.02, 1.55, 29.46], [2.94, 3.27, 30.47], [2.95, 6.07, 30.46], [4.54, 4.68, 30.74], [1.31, 4.69, 30.58], [5.95, 0.02, 30.76], [5.95, 3.1, 30.75], [2.88, 1.54, 31.35], [3.14, 6.06, 53.76], [3.28, 3.24, 53.49], [3.28, 0.12, 51.07], [3.1, 2.93, 50.81], [4.61, 4.49, 47.92], [1.78, 4.77, 47.64], [4.77, 4.77, 45.22], [1.61, 4.5, 44.95], [3.11, 6.05, 42.08], [3.27, 3.21, 41.81], [3.27, 0.1, 39.39], [3.1, 2.94, 39.12], [4.67, 4.2, 36.12], [4.72, 1.52, 35.85], [4.51, 4.66, 33.42], [1.87, 4.55, 33.37], [0.14, 2.94, 53.76], [0.29, 0.12, 53.49], [0.29, 3.23, 51.07], [0.1, 6.05, 50.81], [1.61, 1.38, 47.92], [4.77, 1.66, 47.64], [1.78, 1.66, 45.22], [4.6, 1.38, 44.95], [0.12, 2.94, 42.08], [0.28, 0.1, 41.81], [0.28, 3.22, 39.39], [0.11, 6.06, 39.12], [1.31, 1.23, 36.37], [1.5, 4.68, 35.99], [1.72, 1.7, 33.47], [5.38, 1.59, 32.26]], "relaxed_positions_A": [[4.64, 4.68, 6.72], [1.34, 4.68, 6.72], [5.98, 6.23, 6.93], [5.98, 3.12, 6.93], [1.32, 1.56, 6.78], [4.66, 1.56, 6.78], [2.99, 4.67, 7.9], [5.98, 0.1, 8.94], [5.98, 3.01, 8.94], [1.52, 1.56, 8.93], [4.45, 1.56, 8.92], [2.99, 3.03, 9.05], [2.99, 0.08, 9.05], [5.98, 4.68, 9.96], [1.6, 1.56, 11.1], [4.38, 1.56, 11.1], [2.99, 3.12, 11.1], [2.99, 6.24, 11.1], [4.38, 4.68, 11.14], [1.6, 4.68, 11.14], [0.0, 1.56, 12.33], [2.99, 3.22, 13.14], [2.99, 6.13, 13.14], [4.49, 4.68, 13.27], [1.5, 4.68, 13.27], [0.0, 6.13, 13.4], [0.0, 3.22, 13.4], [2.99, 1.56, 14.21], [4.59, 4.68, 15.43], [1.4, 4.68, 15.43], [0.0, 0.0, 15.43], [0.0, 3.12, 15.43], [1.4, 1.56, 15.44], [4.59, 1.56, 15.44], [2.99, 4.68, 16.66], [0.0, 0.11, 17.47], [0.0, 3.01, 17.47], [1.5, 1.56, 17.6], [4.49, 1.56, 17.6], [2.99, 3.01, 17.73], [2.99, 0.11, 17.73], [0.0, 4.68, 18.54], [1.59, 1.56, 19.76], [4.39, 1.56, 19.76], [2.99, 3.12, 19.76], [2.99, 0.0, 19.76], [4.39, 4.68, 19.77], [1.59, 4.68, 19.77], [0.0, 1.56, 20.99], [2.99, 3.22, 21.8], [2.99, 6.13, 21.8], [4.49, 4.68, 21.93], [1.5, 4.68, 21.93], [0.0, 6.13, 22.06], [0.0, 3.22, 22.06], [2.99, 1.56, 22.87], [4.59, 4.68, 24.09], [1.4, 4.68, 24.09], [0.0, 0.0, 24.09], [0.0, 3.12, 24.09], [1.4, 1.56, 24.1], [4.59, 1.56, 24.1], [2.99, 4.68, 25.32], [5.99, 0.11, 26.13], [5.99, 3.01, 26.13], [1.51, 1.56, 26.24], [4.48, 1.56, 26.24], [3.0, 3.03, 26.39], [3.0, 0.09, 26.38], [5.98, 4.68, 27.19], [1.64, 1.56, 28.36], [4.36, 1.56, 28.38], [3.0, 3.14, 28.42], [3.0, 6.21, 28.42], [4.41, 4.68, 28.46], [1.57, 4.68, 28.44], [0.02, 1.56, 29.44], [2.94, 3.26, 30.45], [2.95, 6.08, 30.45], [4.55, 4.67, 30.75], [1.31, 4.69, 30.6], [5.96, 0.03, 30.74], [5.96, 3.11, 30.72], [2.9, 1.55, 31.38], [3.08, 6.04, 53.74], [3.23, 3.22, 53.47], [3.22, 0.1, 51.05], [3.04, 2.92, 50.78], [4.55, 4.48, 47.89], [1.72, 4.76, 47.62], [4.72, 4.76, 45.2], [1.56, 4.48, 44.93], [3.06, 6.04, 42.06], [3.22, 3.2, 41.79], [3.22, 0.08, 39.36], [3.05, 2.92, 39.09], [4.69, 4.21, 36.12], [4.68, 1.53, 35.87], [4.52, 4.7, 33.42], [1.86, 4.56, 33.39], [0.09, 2.92, 53.74], [0.23, 0.1, 53.47], [0.23, 3.22, 51.05], [0.05, 6.03, 50.78], [1.56, 1.36, 47.89], [4.72, 1.64, 47.62], [1.72, 1.64, 45.2], [4.55, 1.36, 44.93], [0.07, 2.92, 42.06], [0.23, 0.08, 41.79], [0.23, 3.2, 39.36], [0.06, 6.04, 39.09], [1.26, 1.2, 36.41], [1.53, 4.67, 36.01], [1.71, 1.68, 33.49], [5.4, 1.58, 32.23]], "largest_force_eV_per_A": 0.058}, "notes_on_the_results": {"warnings": ["In r²SCAN's narrower gaps the two crystals' bands overlap, so charge that passes between them may make the offsets too small.", "The joined cell has rearranged, moving an atom of Sn in SnSe by 1.4 Å, and another search could end elsewhere.", "Alone, the slab of Zn₂SnO₄ has rearranged, moving an atom of Zn by 1.3 Å. Its bare levels are that slab's, and the work is measured against it.", "In the joined cell, through much of the slab of SnSe, some distances between neighbours have changed by about 0.3 Å beyond any strain, so it may no longer have the structure that is named."]}, "run_times": ["structure search with the learned potential PET-MAD and D3 (116 atoms): 250 s on 16 vCPUs (Intel Xeon).", "r²SCAN+rVV10 potentials and edges of a bulk crystal in our DFT code, 2 runs (4 to 14 atoms): 6 to 10 s each on 16 vCPUs (AMD EPYC).", "HSE06 band edges of a bulk crystal in our DFT code, 2 runs (4 to 14 atoms): 9 to 15 s each on 16 vCPUs (AMD EPYC).", "r²SCAN+rVV10 relaxation of a slab in our DFT code, 5 runs (32 to 116 atoms): 37 to 378 s each on 16 vCPUs (AMD EPYC, Intel Xeon).", "r²SCAN+rVV10 single point of a slab in our DFT code, 5 runs (32 to 116 atoms): 18 to 254 s each on 16 vCPUs (AMD EPYC, Intel Xeon)."]}